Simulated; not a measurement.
{"formula": "ScNi6In6", "space_group": "Immm", "property": "Bader charges", "method": {"name": "r²SCAN, with Bader's analysis of the density", "program": "our DFT code", "known_error": "In our tests on over 100 crystals, our DFT code's and VASP's mean charges of an element differed by 0.01 e in the median, and by about 0.3 e at most, in perchlorates, where our DFT code's match a calculation with all the electrons."}, "notes": ["Sites are numbered by element in the order of the structure's list, and are given only where an element's atoms differ by 0.05 e or more.", "A Bader charge is not an oxidation state: in a salt it's usually smaller, and in an alloy it also counts how the atoms share the space.", "Our own script averages the atoms' charges, and gives any maximum of the density on a bond between two like atoms of a non-metal or metalloid to those atoms.", "Electrons between the atoms, as in an electride, count as an atom's unless the density has a maximum there."], "caution": "The crystal's structure or ground state is in some doubt; see the notes after the results.", "structure": {"cell": {"a": 5.226, "b": 8.799, "c": 9.047}, "sites": [["Sc", "2a", 0, 0, 0], ["Ni", "4h", 0, 0.2593, 0.5], ["Ni", "8k", 0.25, 0.25, 0.25], ["In", "4g", 0, 0.3261, 0], ["In", "4i", 0, 0, 0.3381], ["In", "4j", 0.5, 0, 0.1733]], "relaxed_in": "r²SCAN", "starting_structure": "a guess, made by putting other elements into a known structure and scaling its cell"}, "values": {"mean_charges_e": {"Sc": 1.5, "Ni": -0.38, "In": 0.13}, "charges_of_unlike_sites_e": {"In1": 0.12, "In2": 0.21, "In3": 0.06}, "mean_basin_volumes_Å3": {"Sc": 12.1, "Ni": 13.8, "In": 18.8}}, "ground_state": {"method": "r²SCAN", "program": "our DFT code", "energy_above_hull_meV_per_atom": 63, "magnetic_order": "ferromagnetic", "kind_of_order_is_decided_in_this_method": false}, "notes_on_the_results": {"notes": ["The remaining notes are on the crystal's structure and ground state.", "The magnetic order is undecided, since the lowest states are too close to rank with confidence. DFT often gives a metal weak moments that the real one lacks, so this one's may not be real."]}, "run_times": {"this_property": ["Our DFT code, r²SCAN single point with Bader charges (13 atoms, 500 k-points, spin-polarised): 49 s on 16 vCPUs (AMD EPYC)."]}}